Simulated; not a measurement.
{"material": "Im-3m W(110) on Pmc2₁ ScAlN₂(110) [wurtzite (10-10)]", "family": "metals on semiconductors and insulators", "design": {"substrate": "ScAlN2", "film": "W", "fit": 1}, "method": "One abrupt interface between two stoichiometric slabs in vacuum, at 0 K, with the film strained to the substrate. Indices are on the axes of each space group's standard setting. Each crystal was relaxed beforehand in r²SCAN+rVV10 in VASP. The learned potential PET-MAD ranked its faces and endings, and with D3 chose the arrangement, and but for magnetic metals and some other magnets set the film's thinning and inner displacements and each slab's far face, which DFT holds as they are. r²SCAN+rVV10 in our DFT code (PAW, 480 eV, dipole correction) relaxed up to 6 Å on each side of the interface, and the same atoms of each slab alone, for up to three pairs of endings. The values are those of the pair with the highest work of separation less the cost of its two cuts, which is the potential's less what the bare slabs gain in DFT. Band edges are those of the unstrained bulk crystals in HSE06, plus any spin–orbit shift from r²SCAN in VASP, lined up by the atoms' potentials in each slab's middle, and followed to the interface along any field there.", "check_against_measurements": {"summary": "The barriers were compared with published measurements on 249 pairs, whatever face was measured and with a pair's two barriers related by its measured gap, and were 0.45 eV off for electrons and 0.53 for holes (root mean square), with the largest misses on wide gaps. Their differences between two substrates under one metal beat predicting none, though for electrons only narrowly without the gaps of over 5 eV, but those between two metals on one substrate didn't: they were 0.44 eV off against 0.38, though 70% of those measured at 0.2 eV or more had the right sign. The works were compared with those of 62 pairs, mostly from liquid drops on ceramics or glass and then raised by 28% (the median by which the solid metals' calculated surface energies exceed their liquids' measured surface tensions), and were 0.76 J/m² too high on average, most of all on nitrides, SiC and diamond, and their differences were worse than predicting none (1.04 against 0.54 J/m²). The dipole is unchecked. Where two metals' barriers were calculated to differ by 0.65 eV or more, the measured difference was typically a third of that, so a ranking of metals is the calculation's, and may not hold in real contacts. The 25 electron barriers that were calculated at 0.6 eV or less, with 1.5 eV or more for holes, were 0.5 eV too low on average. About a fifth of the library was added after this comparison: most of its magnets, ordered alloys and semimetals, every crystal of over 24 atoms, and those with Pr, Nd or a noble gas. Eleven electron barriers with those metals, seven of them Cr's, were then 0.77 eV off, or 0.43 without Cr on BN, which was 2.2 eV too low. Three more were stopped unfinished.", "properties": {"electron barrier": {"bar": "missed, with an error in a change of substrate of 0.63 eV, against a bar of 0.40 and 1.31 for predicting no change", "least_change_taken_as_resolved": "0.65 eV"}, "hole barrier": {"bar": "missed, with an error in a change of substrate of 0.80 eV, against a bar of 0.40 and 1.71 for predicting no change", "least_change_taken_as_resolved": "0.8 eV"}}, "failed": {"a barrier's change between two metals on one substrate": "an error of 0.44 eV, against a bar of 0.40 and 0.38 for predicting no change", "work of separation": "an error in a change of 1.04 J/m², against a bar of 0.45 and 0.54 for predicting no change"}}, "warnings": ["ScAlN₂ is a small ordered cell, which stands for a crystal whose mixed atoms are usually disordered. Its gap and band edges may differ from a random one's by a few tenths of an eV.", "Nothing tests how far the two crystals would react in time, or whether this interface could be grown. Other faces, endings or oxygen contents can give very different values."], "caution": "Some of these results are doubtful; see the notes after them.", "substrate": {"formula": "ScAlN2", "space_group": "Pmc2_1", "lattice_lengths_A": [3.322, 5.916, 4.934], "face": "(110)", "cells_in_the_ending": 1, "outer_planes_before_relaxing": "ScAlN₂, ScAlN₂ at 1.0 Å, ScAlN₂ at 3.0 Å", "on_the_relaxed_bare_face": "each element's outermost atom lies at a depth of 0.0 Å for Sc, 0.1 Å for N and 0.5 Å for Al", "hse06_gap_eV": 4.21, "r2scan_rvv10_gap_without_spin_orbit_coupling_eV": 3.37, "spin_orbit_coupling_included": false, "bare_ionisation_energy_eV": 5.17, "bare_electron_affinity_eV": 0.96}, "film": {"formula": "W", "space_group": "Im-3m", "lattice_lengths_A": [3.159, 3.159, 3.159], "face": "(110)", "cells_in_the_ending": 1, "outer_planes_before_relaxing": "W, W at 2.2 Å", "note": "The lattice lengths are the unstrained crystal's, and the bare levels the strained film's.", "bare_work_function_eV": 4.82}, "fit": "9 cells of W(110) on 2 of ScAlN₂(110), with [1-15] along [1-11], in 66.9 Å² and 166 atoms; the film is strained by +4.1% and +1.2% in the plane and −1.8% along its normal", "values": {"electron_barrier_eV": 1.84, "hole_barrier_eV": 2.36, "work_of_separation_J_per_m2": 2.59, "shortest_distance_across_A": 1.97, "interface_dipole_eV": 2.01}, "standard_errors": {}, "definitions": {"electron_barrier_eV": "The substrate's conduction edge less the Fermi level.", "hole_barrier_eV": "The Fermi level less the substrate's valence edge.", "work_of_separation_J_per_m2": "The energy to part the interface into two relaxed slabs, with the film still strained.", "shortest_distance_across_A": "The shortest distance between an atom of the substrate and one of the film.", "interface_dipole_eV": "How far joining raises the film's levels against the substrate's, from where a common vacuum level puts them."}, "search": ["the learned potential PET-MAD, with D3's dispersion, relaxed 32 placings, and has a work of separation of 2.78 J/m² for this one", "ScAlN₂ ends, before relaxing and in one cell of its face, in ScAlN₂, ScAlN₂ at 1.0 Å, ScAlN₂ at 3.0 Å", "ScAlN₂'s indices are on its ordered cell's axes, and its (110) is the (10-10) face of its parent wurtzite"], "other_endings": [], "bonding": "shortest distance across 1.97 Å (W–N, the film's atom first); contacts within 1.17 times their covalent radii and 0.7 Å of both atoms' shortest: W–N 9.0 per nm² at 1.97–2.52 Å, W–Al 9.0 per nm² at 2.55–3.18 Å, W–Sc 6.0 per nm² at 2.59–3.16 Å", "structure": {"cell_A": [[4.934, 6.784, 0.0], [-4.934, 6.784, 0.0], [0.0, 0.0, 44.8]], "symbols": "N Sc Al N N Al Sc N N Sc Al N N Al Sc N N Sc Al N N Al Sc N N Sc Al N N Al Sc N N Sc Al N N Al Sc N N Sc Al N N Al Sc N N Sc Al N N Al Sc N N Sc Al N N Al Sc N N Sc Al N N Al Sc N N Sc Al N N Al Sc N N Sc Al N N Al Sc N N Sc Al N N Al Sc N N Sc Al N N Al Sc N N Sc Al N N Al Sc N W W W W W W W W W W W W W W W W W W W W W W W W W W W W W W W W W W W W W W W W W W W W W W W W W W W W W W", "substrate_atoms": 112, "positions_from_the_learned_potential_A": [[-0.44, 11.51, 6.85], [2.52, 4.68, 6.69], [-2.27, 8.01, 7.17], [-0.53, 7.91, 6.8], [1.93, 6.41, 7.62], [0.04, 6.36, 7.65], [-0.01, 9.66, 7.68], [-2.77, 9.68, 7.78], [4.61, 6.38, 9.62], [2.46, 6.29, 9.65], [-2.37, 9.66, 9.7], [-0.5, 9.54, 9.71], [-2.96, 8.08, 10.51], [0.08, 1.21, 10.58], [-0.01, 11.3, 10.62], [2.16, 4.48, 10.67], [-0.31, 8.01, 12.48], [-2.47, 7.97, 12.51], [2.56, 4.5, 12.55], [-0.5, 11.18, 12.61], [1.97, 2.95, 13.42], [0.09, 2.85, 13.48], [-0.0, 12.94, 13.52], [2.16, 6.12, 13.55], [-0.31, 9.64, 15.38], [-2.47, 9.59, 15.4], [2.56, 6.12, 15.45], [-0.5, 12.8, 15.51], [1.97, 4.58, 16.32], [0.09, 4.47, 16.37], [-0.0, 7.78, 16.42], [-2.77, 7.74, 16.44], [-0.31, 11.26, 18.28], [2.46, 4.44, 18.3], [-2.38, 7.75, 18.35], [-0.5, 7.64, 18.4], [1.97, 6.2, 19.21], [0.09, 6.1, 19.27], [-0.0, 9.41, 19.32], [-2.77, 9.37, 19.34], [-0.31, 12.9, 21.16], [2.47, 6.08, 21.2], [-2.39, 9.37, 21.22], [-0.51, 9.28, 21.28], [-2.98, 7.86, 22.16], [0.07, 0.96, 22.11], [-0.03, 11.05, 22.16], [2.15, 4.18, 22.26], [-0.22, 7.85, 23.98], [-2.41, 7.92, 24.15], [2.52, 4.21, 24.14], [-0.52, 10.97, 24.15], [1.89, 2.78, 25.31], [-0.08, 2.57, 24.89], [0.1, 12.8, 24.96], [1.96, 5.76, 25.0], [-0.44, 4.73, 6.85], [-2.42, 4.68, 6.69], [2.67, 8.01, 7.17], [-0.53, 1.12, 6.8], [-3.0, 6.41, 7.62], [0.04, 13.14, 7.65], [-0.01, 2.88, 7.68], [2.16, 9.68, 7.78], [-0.33, 6.38, 9.62], [-2.48, 6.29, 9.65], [2.57, 9.66, 9.7], [-0.5, 2.75, 9.71], [1.97, 8.08, 10.51], [0.08, 7.99, 10.58], [-0.01, 4.52, 10.62], [-2.78, 4.48, 10.67], [-0.31, 1.23, 12.48], [2.46, 7.97, 12.51], [-2.38, 4.5, 12.55], [-0.5, 4.39, 12.61], [1.97, 9.74, 13.42], [0.09, 9.63, 13.48], [-0.0, 6.16, 13.52], [-2.77, 6.12, 13.55], [-0.31, 2.85, 15.38], [2.46, 9.59, 15.4], [-2.38, 6.12, 15.45], [-0.5, 6.02, 15.51], [-2.96, 4.58, 16.32], [0.09, 11.26, 16.37], [-0.0, 1.0, 16.42], [2.16, 7.74, 16.44], [-0.31, 4.48, 18.28], [-2.47, 4.44, 18.3], [2.56, 7.75, 18.35], [-0.5, 0.86, 18.4], [-2.96, 6.2, 19.21], [0.09, 12.88, 19.27], [-0.0, 2.63, 19.32], [2.16, 9.37, 19.34], [-0.31, 6.12, 21.18], [-2.49, 6.09, 21.21], [2.55, 9.38, 21.24], [-0.51, 2.52, 21.28], [1.99, 7.84, 22.15], [0.12, 7.75, 22.1], [0.01, 4.27, 22.16], [-2.82, 4.21, 22.25], [-0.42, 0.99, 23.95], [2.33, 7.71, 24.21], [-2.4, 4.28, 24.12], [-0.55, 4.16, 24.14], [1.99, 9.61, 25.3], [0.11, 9.42, 24.98], [-0.25, 6.01, 24.98], [-2.65, 6.02, 24.95], [-0.27, 6.05, 38.11], [-0.82, 4.55, 36.01], [-0.27, 6.06, 33.82], [-0.82, 4.55, 31.64], [-0.26, 6.05, 29.42], [-0.76, 4.49, 27.4], [-1.91, 8.32, 38.11], [-2.46, 6.81, 36.01], [-1.91, 8.32, 33.82], [-2.45, 6.81, 31.62], [-1.94, 8.32, 29.41], [-2.51, 6.58, 27.12], [0.83, 9.07, 38.11], [0.28, 7.56, 36.01], [0.83, 9.07, 33.82], [0.27, 7.57, 31.64], [0.82, 9.08, 29.41], [0.19, 7.6, 27.36], [1.38, 3.79, 38.11], [0.83, 2.29, 36.01], [1.37, 3.8, 33.82], [0.83, 2.3, 31.63], [1.39, 3.8, 29.42], [0.9, 2.29, 27.26], [-0.82, 11.33, 38.11], [-1.37, 9.82, 36.01], [-0.82, 11.33, 33.82], [-1.37, 9.82, 31.62], [-0.87, 11.32, 29.45], [-1.44, 9.78, 27.22], [-3.01, 5.3, 38.11], [1.37, 10.58, 36.01], [-3.01, 5.3, 33.82], [1.37, 10.58, 31.63], [-3.0, 5.28, 29.44], [1.3, 10.5, 27.26], [2.47, 6.81, 38.11], [1.92, 5.3, 36.01], [2.47, 6.81, 33.82], [1.92, 5.31, 31.62], [2.45, 6.85, 29.43], [1.99, 5.55, 26.95], [0.28, 0.78, 38.11], [-0.27, 12.84, 36.01], [0.28, 0.78, 33.82], [-0.27, 12.84, 31.64], [0.3, 0.79, 29.48], [-0.29, 12.87, 27.52], [-1.37, 3.04, 38.11], [3.02, 8.32, 36.01], [-1.37, 3.04, 33.82], [3.01, 8.31, 31.62], [-1.36, 3.04, 29.43], [3.09, 8.47, 27.19]], "relaxed_positions_A": [[-0.44, 11.51, 6.85], [2.52, 4.68, 6.69], [-2.27, 8.01, 7.17], [-0.53, 7.91, 6.8], [1.93, 6.41, 7.62], [0.04, 6.36, 7.65], [-0.01, 9.66, 7.68], [-2.77, 9.68, 7.78], [4.61, 6.38, 9.62], [2.46, 6.29, 9.65], [-2.37, 9.66, 9.7], [-0.5, 9.54, 9.71], [-2.96, 8.08, 10.51], [0.08, 1.21, 10.58], [-0.01, 11.3, 10.62], [2.16, 4.48, 10.67], [-0.31, 8.01, 12.48], [-2.47, 7.97, 12.51], [2.56, 4.5, 12.55], [-0.5, 11.18, 12.61], [1.97, 2.95, 13.42], [0.09, 2.85, 13.48], [-0.0, 12.94, 13.52], [2.16, 6.12, 13.55], [-0.31, 9.64, 15.38], [-2.47, 9.59, 15.4], [2.56, 6.12, 15.45], [-0.5, 12.8, 15.51], [1.97, 4.58, 16.32], [0.09, 4.47, 16.37], [-0.0, 7.78, 16.42], [-2.77, 7.74, 16.44], [-0.31, 11.26, 18.28], [2.46, 4.44, 18.3], [-2.38, 7.75, 18.35], [-0.5, 7.64, 18.4], [1.97, 6.2, 19.21], [0.09, 6.1, 19.27], [-0.0, 9.41, 19.32], [-2.77, 9.37, 19.34], [-0.31, 12.9, 21.16], [2.46, 6.07, 21.22], [-2.38, 9.37, 21.24], [-0.5, 9.28, 21.27], [-2.96, 7.86, 22.17], [0.08, 0.96, 22.13], [-0.01, 11.04, 22.16], [2.13, 4.17, 22.25], [-0.24, 7.84, 23.95], [-2.42, 7.92, 24.19], [2.53, 4.2, 24.15], [-0.52, 10.94, 24.12], [1.89, 2.81, 25.4], [-0.11, 2.57, 24.94], [0.11, 12.77, 24.95], [1.95, 5.75, 24.97], [-0.44, 4.73, 6.85], [-2.42, 4.68, 6.69], [2.67, 8.01, 7.17], [-0.53, 1.12, 6.8], [-3.0, 6.41, 7.62], [0.04, 13.14, 7.65], [-0.01, 2.88, 7.68], [2.16, 9.68, 7.78], [-0.33, 6.38, 9.62], [-2.48, 6.29, 9.65], [2.57, 9.66, 9.7], [-0.5, 2.75, 9.71], [1.97, 8.08, 10.51], [0.08, 7.99, 10.58], [-0.01, 4.52, 10.62], [-2.78, 4.48, 10.67], [-0.31, 1.23, 12.48], [2.46, 7.97, 12.51], [-2.38, 4.5, 12.55], [-0.5, 4.39, 12.61], [1.97, 9.74, 13.42], [0.09, 9.63, 13.48], [-0.0, 6.16, 13.52], [-2.77, 6.12, 13.55], [-0.31, 2.85, 15.38], [2.46, 9.59, 15.4], [-2.38, 6.12, 15.45], [-0.5, 6.02, 15.51], [-2.96, 4.58, 16.32], [0.09, 11.26, 16.37], [-0.0, 1.0, 16.42], [2.16, 7.74, 16.44], [-0.31, 4.48, 18.28], [-2.47, 4.44, 18.3], [2.56, 7.75, 18.35], [-0.5, 0.86, 18.4], [-2.96, 6.2, 19.21], [0.09, 12.88, 19.27], [-0.0, 2.63, 19.32], [2.16, 9.37, 19.34], [-0.31, 6.11, 21.17], [-2.49, 6.09, 21.23], [2.56, 9.37, 21.25], [-0.49, 2.52, 21.28], [2.0, 7.83, 22.15], [0.12, 7.75, 22.1], [-0.01, 4.27, 22.2], [-2.8, 4.2, 22.24], [-0.4, 1.0, 23.95], [2.34, 7.71, 24.23], [-2.4, 4.27, 24.14], [-0.56, 4.16, 24.18], [1.97, 9.6, 25.28], [0.09, 9.39, 24.98], [-0.25, 6.04, 25.02], [-2.65, 6.02, 24.94], [-0.29, 6.04, 38.11], [-0.84, 4.53, 36.01], [-0.29, 6.04, 33.81], [-0.84, 4.53, 31.63], [-0.27, 6.03, 29.43], [-0.82, 4.46, 27.39], [-1.94, 8.3, 38.11], [-2.49, 6.79, 36.01], [-1.94, 8.3, 33.81], [-2.47, 6.79, 31.61], [-1.95, 8.3, 29.41], [-2.5, 6.59, 27.17], [0.81, 9.05, 38.11], [0.26, 7.55, 36.01], [0.8, 9.05, 33.81], [0.25, 7.55, 31.63], [0.8, 9.07, 29.44], [0.22, 7.57, 27.4], [1.35, 3.78, 38.11], [0.8, 2.27, 36.01], [1.35, 3.78, 33.81], [0.81, 2.28, 31.63], [1.36, 3.78, 29.4], [0.87, 2.24, 27.27], [-0.84, 11.31, 38.11], [-1.39, 9.81, 36.01], [-0.84, 11.32, 33.81], [-1.4, 9.8, 31.61], [-0.89, 11.3, 29.44], [-1.42, 9.76, 27.23], [-3.03, 5.28, 38.11], [1.35, 10.56, 36.01], [-3.03, 5.29, 33.81], [1.35, 10.56, 31.62], [-3.03, 5.28, 29.45], [1.29, 10.51, 27.26], [2.45, 6.79, 38.11], [1.9, 5.28, 36.01], [2.45, 6.79, 33.81], [1.89, 5.29, 31.61], [2.44, 6.82, 29.45], [1.99, 5.53, 26.92], [0.26, 0.76, 38.11], [-0.29, 12.82, 36.01], [0.26, 0.76, 33.81], [-0.29, 12.82, 31.64], [0.27, 0.78, 29.49], [-0.31, 12.86, 27.51], [-1.39, 3.02, 38.11], [3.0, 8.3, 36.01], [-1.39, 3.02, 33.81], [2.99, 8.29, 31.62], [-1.38, 3.02, 29.44], [3.03, 8.41, 27.24]], "largest_force_eV_per_A": 0.047}, "notes_on_the_results": {"known_limit": "Against measurements of liquid metals on crystals with a gap, this method's works of separation did worse than predicting no change. They are those of ideal, clean faces, and can be many times the measured ones, above all on diamond, SiC and nitrides. "}, "run_times": ["structure search with the learned potential PET-MAD and D3 (166 atoms): 313 s on 16 vCPUs (AMD EPYC).", "r²SCAN+rVV10 potentials and edges of a bulk crystal in our DFT code (8 atoms): 4 s on 16 vCPUs (AMD EPYC).", "HSE06 band edges of a bulk crystal in our DFT code (8 atoms): 5 s on 16 vCPUs (AMD EPYC).", "r²SCAN+rVV10 relaxation of a slab in our DFT code, 3 runs (54 to 166 atoms): 29 to 451 s each on 16 vCPUs (Intel Xeon).", "r²SCAN+rVV10 single point of a slab in our DFT code, 3 runs (54 to 166 atoms): 62 to 508 s each on 16 vCPUs (AMD EPYC, Intel Xeon)."]}